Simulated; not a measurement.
{"formula": "Hf2SbSe2", "space_group": "R-3m", "property": "Bader charges", "method": {"name": "r²SCAN+rVV10, with Bader's analysis of the density", "program": "our DFT code", "known_error": "In our tests on over 100 crystals, our DFT code's and VASP's mean charges of an element differed by 0.01 e in the median, and by about 0.3 e at most, in perchlorates, where our DFT code's match a calculation with all the electrons."}, "notes": ["A Bader charge is not an oxidation state: in a salt it's usually smaller, and in an alloy it also counts how the atoms share the space.", "Our own script averages the atoms' charges, and gives any maximum of the density on a bond between two like atoms of a non-metal or metalloid to those atoms.", "Electrons between the atoms, as in an electride, count as an atom's unless the density has a maximum there.", "The values leave out spin–orbit coupling."], "values": {"mean_charges_e": {"Hf": 1.82, "Sb": -1.51, "Se": -1.06}, "mean_basin_volumes_Å3": {"Hf": 14.5, "Sb": 30.9, "Se": 32.3}}, "structure": {"cell": {"a": 3.869, "c": 28.842}, "sites": [["Hf", "6c", 0, 0, 0.3964], ["Sb", "3a", 0, 0, 0], ["Se", "6c", 0, 0, 0.2195]], "relaxed_in": "r²SCAN+rVV10", "starting_structure": "a guess, made by putting other elements into a known structure and scaling its cell"}, "ground_state": {"method": "r²SCAN+rVV10", "program": "our DFT code", "energy_above_hull_meV_per_atom": 131, "magnetic_order": "none"}, "run_times": {"this_property": ["Our DFT code, r²SCAN+rVV10 single point with Bader charges (5 atoms, 784 k-points): 21 s on 4 vCPUs (AMD EPYC)."]}}